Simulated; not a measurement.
{"property": "how strain changes a point defect's energies", "host": "monoclinic HfO2", "formula": "HfO2", "defect": "Sc on a site of Hf paired with an interstitial H", "symbol": "Sc_Hf–H_i", "method": "Plane-wave PAW DFT, in a supercell of 144 sites with one k-point away from Γ, Gaussian smearing of 0.01 eV and no symmetry, at 0 K and without vibrations, dispersion or spin–orbit coupling. Each charge starts from its own lowest site, structure and spin, which a search of many sites, rebonded shapes and random moves had found in r²SCAN and HSE06, without strain and with an older build. HSE06 relaxed the atoms to 0.005 eV/Å without strain, and to 0.01 at each strain of the series. DD-r²SCAN, r²SCAN and HSEsol each moved the atoms again, without strain. Each method has its own lattice and elastic constants, and its cutoff's middle is 510 eV in HSE06, 570 eV in DD-r²SCAN, 570 eV in r²SCAN and 570 eV in HSEsol. DD-r²SCAN is a dielectric-dependent global hybrid on r²SCAN, whose 22.0% of exact exchange is the inverse of r²SCAN's optical permittivity. Each relaxed cell was searched for lower electronic states, with an open shell's net spin held. A strained one starts from the unstrained structure and magnetic order, so another form may come lower under strain. Dipoles come from the stress less the perfect supercell's, averaged over the defect's own symmetry. Charged formation energies have Kumagai and Oba's correction, with r²SCAN's static permittivity and its slope in the strain. Their dipoles take the band edge's own slope, in place of the program's estimated offset.", "known_error": "Against measurements, and as a share of their mean size, HSE06 missed the volumes of 12 dopants in Si, Ge, GaAs and diamond by 20% on average, the pressure shifts of 16 levels in Si, Ge, GaAs and InP by 19%, and the traceless dipoles of 6 defects in Si and diamond by 26%, with every clear sign right. Most of those levels' shifts are largely the band's own. No other host was checked, and so no oxide or nitride.", "definitions": "Strain and stress are positive in tension. The conventional cell's a lies along x and its b in the plane of x and y, and tensors are listed as xx, yy, zz, yz, xz and xy. The elastic dipole is minus the formation energy's slope in the strain, with the atoms' chemical potentials fixed. The relaxation volume is that energy's slope in the pressure, where 1 Å³ is 6.24 meV/GPa. It's the crystal's change of volume at a fixed number of sites. An atom's listed neighbours are only its nearest, and may leave out bonds that are over about a tenth longer. A charged defect's values depend on where its electrons go, and have the Fermi level tied to the valence band's top unless they name the conduction band. Where a strain splits either edge, dipoles and slopes take its mean, while the series takes the highest valence state and the lowest conduction one. Under biaxial strain the crystal is a film on the named plane with a free face, and under uniaxial stress a bar along the named direction with free sides, both by linear elasticity. The values hold only for the printed form and its copies under the host's symmetry. Any form on an unlike site or along an unlike bond wasn't strained, though it can lie close in energy and have slopes of the other sign.", "notes": ["At the charge -2: In the search this pair lay above its separated parts at every Fermi level, so it isn't bound, and would last only while they can't move.", "All the methods share a supercell and k-point that needn't have the host's symmetry. Where an unpaired electron has nearly equal orbitals to choose from, that can pick one or turn the dipole.", "r²SCAN has no value for the charge +1, since a carrier spread over the supercell.", "At a biaxial strain of -2% in HSE06, the charge -2 may have changed its form, as an atom moved 0.42 Å."], "host_crystal": {"space_group": "P2_1/c", "a_b_c_Å": {"HSE06": [5.127, 5.174, 5.302], "DD-r²SCAN": [5.102, 5.164, 5.274], "r²SCAN": [5.113, 5.182, 5.295], "HSEsol": [5.083, 5.153, 5.247]}, "β_in_HSE06_degrees": 99.6, "volume_per_atom_Å3": {"HSE06": 11.56, "DD-r²SCAN": 11.42, "r²SCAN": 11.53, "HSEsol": 11.3}, "bulk_modulus_GPa": {"HSE06": 209, "DD-r²SCAN": 202, "r²SCAN": 195, "HSEsol": 197}, "elastic_constants_in_HSE06_GPa": {"C11": 358, "C12": 180, "C13": 107, "C15": 45, "C22": 421, "C23": 174, "C25": -9, "C33": 305, "C35": 2, "C44": 97, "C46": -11, "C55": 101, "C66": 141}, "band_gap_eV": {"HSE06": 5.72, "DD-r²SCAN": 6.59, "r²SCAN": 4.59, "HSEsol": 5.64}, "gap_under_pressure_meV_per_GPa": {"HSE06": 0.4, "DD-r²SCAN": 7.8, "r²SCAN": 5.4, "HSEsol": 11.3}, "dipole_to_add_per_unit_charge_for_the_conduction_band_in_HSE06_eV": [0.9, 1.7, -2.1, 0.0, -2.7, 0.0]}, "states": [{"charge": 1, "net_spin_μB": 1, "structure_in_HSE06": {"point_group_within_0.04_Å": "1", "in_words": "One Sc has 7 O at 2.09 to 2.26 Å and 1 H at 2.26 Å, and lies 0.19 Å from a site of Hf, which in the perfect crystal has 7 neighbours at a mean 2.15 Å. One H lies between the sites, with 1 O at 0.98 Å. The largest moments, in μB, are 0.75 on O.", "nearest_atoms_Å": ["Sc 1.13 -0.06 -0.15", "H -1.11 0.08 0.13", "O -0.86 0.89 -0.36", "O -0.26 -1.50 0.47", "O 1.62 1.41 1.25", "O 2.52 -1.23 -1.22", "O 2.11 -1.13 1.45", "O 2.04 1.47 -1.39", "O 0.14 -0.75 -2.06"]}, "Bader_charges_and_volumes_in_HSE06": "Sc +2.17 e and 8.2 Å³; H +0.60 e and 1.6 Å³; the perfect host's Hf +2.77 e and 9.8 Å³; the perfect host's O -1.39 e and 12.5 Å³", "elastic_dipole_eV": {"HSE06": [3.1, 3.1, 0.0, 1.8, 0.4, -4.0], "DD-r²SCAN": [2.4, 3.7, -0.9, 1.8, 0.5, -4.6], "HSEsol": [2.0, 2.4, -1.7, 1.7, 0.6, -3.7]}, "relaxation_volume_Å3": {"HSE06": 1.2, "DD-r²SCAN": 0.5, "HSEsol": -0.1}, "relaxation_volume_with_the_Fermi_level_at_the_conduction_band_Å3": {"HSE06": 1.3, "DD-r²SCAN": 1.7, "HSEsol": 1.7}, "slopes_of_the_formation_energy": {"meV_per_%_of_biaxial_strain": {"(0 0 1)": {"HSE06": -61, "DD-r²SCAN": -67, "HSEsol": -58}}, "meV_per_%_of_strain_under_uniaxial_stress": {"[1 0 0]": {"HSE06": -17, "DD-r²SCAN": -7, "HSEsol": -9}}}}, {"charge": 0, "net_spin_μB": 0, "structure_in_HSE06": {"point_group_within_0.1_Å": "1", "in_words": "One Sc has 7 O at 2.09 to 2.21 Å and 1 H at 2.23 Å, and lies 0.17 Å from a site of Hf, which in the perfect crystal has 7 neighbours at a mean 2.15 Å. One H lies between the sites, with 1 O at 0.98 Å.", "nearest_atoms_Å": ["Sc 1.10 -0.07 -0.21", "H -1.09 0.09 0.19", "O -0.86 0.89 -0.33", "O -0.28 -1.47 0.56", "O 2.58 -1.19 -1.19", "O 1.62 1.43 1.25", "O 0.21 -0.69 -2.08", "O 2.06 1.52 -1.39", "O 2.11 -1.11 1.46"]}, "Bader_charges_and_volumes_in_HSE06": "Sc +2.17 e and 8.1 Å³; H +0.61 e and 1.5 Å³", "elastic_dipole_eV": {"HSE06": [1.7, 0.9, -1.7, 1.1, -0.5, -1.6], "DD-r²SCAN": [1.6, 0.9, -1.8, 1.1, -0.5, -1.7], "r²SCAN": [1.7, 0.9, -1.7, 1.0, -0.4, -1.6], "HSEsol": [1.4, 0.1, -1.7, 1.1, -0.6, -1.4]}, "relaxation_volume_Å3": {"HSE06": 0.1, "DD-r²SCAN": -0.1, "r²SCAN": 0.0, "HSEsol": -0.1}, "slopes_of_the_formation_energy": {"meV_per_%_of_biaxial_strain": {"(0 0 1)": {"HSE06": -43, "DD-r²SCAN": -44, "r²SCAN": -44, "HSEsol": -33}}, "meV_per_%_of_strain_under_uniaxial_stress": {"[1 0 0]": {"HSE06": -19, "DD-r²SCAN": -16, "r²SCAN": -17, "HSEsol": -19}}}}, {"charge": -2, "net_spin_μB": 0, "structure_in_HSE06": {"point_group_within_0.1_Å": "1", "in_words": "One Sc has 7 O at 2.05 to 2.32 Å, and lies on a site of Hf, which in the perfect crystal has 7 neighbours at a mean 2.15 Å. One H lies between the sites, with 2 Hf at 1.99 to 2.04 Å, 4 O at 2.14 to 2.27 Å and 1 Hf at 2.39 Å. The host's other largest moves are O by 0.37 Å.", "nearest_atoms_Å": ["Sc 0.25 0.02 -1.57", "H -0.24 -0.04 1.55", "Hf -0.21 -1.97 1.09", "Hf -0.68 0.03 3.54", "O 1.41 -1.45 -2.40", "O 1.94 1.16 -1.28", "O -1.42 1.60 2.28", "O 1.18 -0.85 0.14", "O -2.04 -1.08 2.08", "O -0.47 1.52 -3.01", "O -1.37 -1.06 -0.56", "O -0.90 1.61 -0.36", "O 0.45 -1.61 3.05", "O -0.96 -1.04 -3.24", "Hf -2.39 0.44 0.63"]}, "Bader_charges_and_volumes_in_HSE06": "Sc +2.18 e and 8.3 Å³; H -0.53 e and 5.7 Å³", "elastic_dipole_eV": {"HSE06": [11.9, 1.3, 0.3, -2.4, -3.6, -0.1], "DD-r²SCAN": [13.7, 0.7, 3.2, -2.7, -3.7, -0.5], "r²SCAN": [13.0, 0.9, 2.7, -2.6, -3.5, -0.5], "HSEsol": [14.0, 0.3, 5.0, -2.5, -4.4, -0.2]}, "relaxation_volume_Å3": {"HSE06": 4.4, "DD-r²SCAN": 6.7, "r²SCAN": 6.3, "HSEsol": 8.0}, "relaxation_volume_with_the_Fermi_level_at_the_conduction_band_Å3": {"HSE06": 4.3, "DD-r²SCAN": 4.2, "r²SCAN": 4.6, "HSEsol": 4.4}, "slopes_of_the_formation_energy": {"meV_per_%_of_biaxial_strain": {"(0 0 1)": {"HSE06": -142, "DD-r²SCAN": -125, "r²SCAN": -125, "HSEsol": -108}}, "meV_per_%_of_strain_under_uniaxial_stress": {"[1 0 0]": {"HSE06": -131, "DD-r²SCAN": -151, "r²SCAN": -142, "HSEsol": -158}}}}], "levels": [{"transition": "(+1/0)", "above_the_valence_band_eV": {"HSE06": 0.35, "DD-r²SCAN": 0.82, "HSEsol": 0.28}, "growth_of_its_distance_from_the_valence_band_meV_per_GPa": {"HSE06": -7, "DD-r²SCAN": -4, "HSEsol": 0}, "growth_of_its_distance_from_the_conduction_band_meV_per_GPa": {"HSE06": 7, "DD-r²SCAN": 11, "HSEsol": 11}}, {"transition": "(0/-2)", "above_the_valence_band_eV": {"DD-r²SCAN": 4.85, "r²SCAN": 3.56, "HSEsol": 4.43}, "growth_of_its_distance_from_the_valence_band_meV_per_GPa": {"HSE06": 14, "DD-r²SCAN": 21, "r²SCAN": 20, "HSEsol": 25}, "growth_of_its_distance_from_the_conduction_band_meV_per_GPa": {"HSE06": -13, "DD-r²SCAN": -13, "r²SCAN": -14, "HSEsol": -14}}], "agreement_of_the_methods": "Each of the defect's volumes and slopes has 3 to 4 methods. Of the 14 that aren't close to zero, they differ on the sign of 1 (the volume of the charge +1), and their range is a median 26% of the largest size. They agree on the order of the charges' volumes.", "series_in_HSE06": {"hydrostatic_pressure": {"volume_change_%": [-1.5, 0.0, 1.5], "pressure_GPa": [3.05, 0.0, -3.16], "band_gap_eV": [5.732, 5.718, 5.723], "charge_+1": {"change_in_formation_energy_meV": [12, 0, -35], "the_same_at_the_conduction_band_meV": [26, 0, -30], "mean_distance_from_Sc_to_its_7_nearest_O_Å": [2.148, 2.159, 2.171], "mean_distance_from_H_to_its_1_nearest_O_Å": [0.977, 0.978, 0.978]}, "charge_0": {"change_in_formation_energy_meV": [-2, 0, -6], "mean_distance_from_Sc_to_its_7_nearest_O_Å": [2.149, 2.16, 2.172], "mean_distance_from_H_to_its_1_nearest_O_Å": [0.979, 0.98, 0.98]}, "charge_-2": {"change_in_formation_energy_meV": [110, 0, -71], "mean_distance_from_Sc_to_its_5_nearest_O_Å": [2.117, 2.125, 2.134], "mean_distance_from_H_to_its_2_nearest_Hf_Å": [1.988, 2.011, 2.045]}, "(+1/0)_above_the_valence_band_eV": [0.332, 0.346, 0.375], "(0/-2)_above_the_valence_band_eV": [4.426, 4.338]}, "biaxial_strain_on_(0 0 1)": {"strain_%": [-2.0, -1.0, 0.0, 1.0, 2.0], "stress_GPa": [-8.91, -4.41, 0.0, 4.24, 8.28], "volume_change_per_unit_strain": 1.08, "band_gap_eV": [5.882, 5.782, 5.718, 5.67, 5.63], "rise_of_the_valence_top_beyond_its_mean_slope_meV": [-37, -8, 0, -7, -28], "charge_+1": {"change_in_formation_energy_meV": [95, 54, 0, -66, -145], "the_same_at_the_conduction_band_meV": [259, 117, 0, -114, -233], "mean_distance_from_Sc_to_its_7_nearest_O_Å": [2.142, 2.15, 2.159, 2.167, 2.176], "mean_distance_from_H_to_its_1_nearest_O_Å": [0.981, 0.979, 0.978, 0.977, 0.976]}, "charge_0": {"change_in_formation_energy_meV": [96, 45, 0, -43, -86], "mean_distance_from_Sc_to_its_7_nearest_O_Å": [2.142, 2.151, 2.16, 2.17, 2.179], "mean_distance_from_H_to_its_1_nearest_O_Å": [0.985, 0.982, 0.98, 0.978, 0.977]}, "charge_-2": {"change_in_formation_energy_meV": [252, 140, 0, -134, -257], "mean_distance_from_Sc_to_its_5_nearest_O_Å": [2.106, 2.116, 2.125, 2.136, 2.146], "mean_distance_from_H_to_its_2_nearest_Hf_Å": [2.228, 2.13, 2.011, 1.996, 1.987]}, "(+1/0)_above_the_valence_band_eV": [0.347, 0.338, 0.346, 0.37, 0.405]}, "uniaxial_stress_along_[1 0 0]": {"strain_%": [-1.0, 0.0, 1.0], "stress_GPa": [-2.48, 0.0, 2.59], "volume_change_per_unit_strain": 0.49, "band_gap_eV": [5.737, 5.718, 5.7], "charge_+1": {"change_in_formation_energy_meV": [12, 0, -22], "the_same_at_the_conduction_band_meV": [31, 0, -40], "mean_distance_from_Sc_to_its_7_nearest_O_Å": [2.157, 2.159, 2.161], "mean_distance_from_H_to_its_1_nearest_O_Å": [0.976, 0.978, 0.98]}, "charge_0": {"change_in_formation_energy_meV": [17, 0, -21], "mean_distance_from_Sc_to_its_7_nearest_O_Å": [2.158, 2.16, 2.163], "mean_distance_from_H_to_its_1_nearest_O_Å": [0.978, 0.98, 0.982]}, "charge_-2": {"change_in_formation_energy_meV": [135, 0, -128], "mean_distance_from_Sc_to_its_5_nearest_O_Å": [2.121, 2.125, 2.13], "mean_distance_from_H_to_its_2_nearest_Hf_Å": [2.007, 2.011, 2.011]}, "(+1/0)_above_the_valence_band_eV": [0.351, 0.346, 0.348]}}, "run_times": ["HSE06 relaxation and search for lower states of the perfect supercell, in the DFT code (144 atoms): 42 s on one H200.", "HSE06 relaxation and search for lower states, in the DFT code, 3 runs (145 atoms): 42 to 53 s each on one H100.", "HSE06 relaxations and searches for lower states under strain of the perfect supercell, in the DFT code, 2 runs (144 atoms): 76 to 92 s each on one H200.", "HSE06 relaxations and searches for lower states under strain of the perfect supercell, in the DFT code (144 atoms): 138 s on one H100.", "HSE06 relaxations and searches for lower states under strain, in the DFT code, 3 runs (145 atoms): 319 to 351 s each on one H100.", "DD-r²SCAN relaxation and search for lower states of the perfect supercell, in the DFT code (144 atoms): 56 s on one H200.", "DD-r²SCAN relaxation and search for lower states, in the DFT code, 3 runs (145 atoms): 56 to 75 s each on one H100.", "r²SCAN relaxation and search for lower states of the perfect supercell, in the DFT code (144 atoms): 178 s on 16 vCPUs (AMD EPYC).", "r²SCAN relaxation and search for lower states, in the DFT code, 3 runs (145 atoms): 207 to 602 s each on 16 vCPUs (AMD EPYC 9755, Intel Xeon 6975P-C).", "HSEsol relaxation and search for lower states of the perfect supercell, in the DFT code (144 atoms): 58 s on one H100.", "HSEsol relaxation and search for lower states, in the DFT code, 3 runs (145 atoms): 56 to 66 s each on one H100."]}